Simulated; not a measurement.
{"series": "Pairs of P on a site of In with a defect on a site of In in zinc-blende InP, at the charge +2", "what_changes": "the partner", "about": "These values are gathered from the members' own records, and the series may have further members that aren't given here. A pair of members is compared in the methods that have both. The methods disagree on it if two put it in opposite orders, each by more than any stated margin, and it's otherwise too close to tell if one is within that margin. Signs are counted likewise. A percentage is null where the mean size is within the margin. Agreement between methods doesn't show that they're right.", "quantities": [{"quantity": "the relaxation volume with the Fermi level tied to the conduction band's edge, in Å³", "methods_and_checks": ["Plane-wave PAW DFT, from supercells' stresses, with each method on its own lattice. Against measurements, and as a share of their mean size, HSE06 missed the volumes of 12 dopants in Si, Ge, GaAs and diamond by 20% on average, the pressure shifts of 16 levels in Si, Ge, GaAs and InP by 19%, and the traceless dipoles of 6 defects in Si and diamond by 26%, with every clear sign right. Most of those levels' shifts are largely the band's own. No other host was checked, and so no oxide or nitride."], "members": [{"member": "P on a site of In", "HSE06": 0.8, "DD-r²SCAN": 1.1, "r²SCAN": 0.3}, {"member": "Si on a site of In", "HSE06": 4.0, "DD-r²SCAN": 4.3, "r²SCAN": 3.8}, {"member": "Sn on a site of In", "note": "In the search this pair lay above its separated parts at every Fermi level, so it isn't bound, and would last only while they can't move.", "HSE06": 20.8, "DD-r²SCAN": 21.0, "r²SCAN": 20.8}], "agreement": {"margin": 0.7, "all methods": {"on_each_member's_sign": {"agree": 2, "disagree": 0, "too_close_to_tell": 1}, "on_each_pair's_order": {"agree": 3, "disagree": 0}}, "DD-r²SCAN against HSE06": {"on_each_member's_sign": {"agree": 3, "disagree": 0}, "on_each_pair's_order": {"agree": 3, "disagree": 0}, "mean_difference": 0.267, "mean_absolute_difference_as_percent_of_the_mean_size": 3.1, "mean_absolute_difference_in_changes_between_members_as_percent_of_their_mean_size": 0.5}, "r²SCAN against HSE06": {"on_each_member's_sign": {"agree": 2, "disagree": 0, "too_close_to_tell": 1}, "on_each_pair's_order": {"agree": 3, "disagree": 0}, "mean_difference": -0.233, "mean_absolute_difference_as_percent_of_the_mean_size": 2.7, "mean_absolute_difference_in_changes_between_members_as_percent_of_their_mean_size": 2.5}}}]}